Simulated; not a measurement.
{"series": "Slip in fcc Au", "what_changes": "the fault or slip", "about": "These values are gathered from the members' own records, and the series may have further members that aren't given here. A pair of members is compared in the methods that have both. The methods disagree on it if two put it in opposite orders, each by more than any stated margin, and it's otherwise too close to tell if one is within that margin. Signs are counted likewise. A percentage is null where the mean size is within the margin. Agreement between methods doesn't show that they're right.", "quantities": [{"quantity": "the highest energy on the straight path, in mJ/m²", "methods_and_checks": ["r²SCAN relaxed a member in the DFT code, with plane waves and PAW, and any other functional is a single point on that structure, scaled to its own volume but for HSE06 and TASK. The energy of slip hasn't been checked against measurements."], "members": [{"member": "slip by 1/2[1 -1 0] on (1 1 0)", "r2SCAN": 288.0, "PBEsol": 392.0, "RPBE": 255.0, "LDA": 403.0}, {"member": "slip by 1/2[1 -1 0] on (1 1 1)", "r2SCAN": 223.0, "PBEsol": 290.0, "RPBE": 197.0, "LDA": 299.0}, {"member": "slip by 1/2[1 1 0] on (0 0 1)", "r2SCAN": 249.0, "PBEsol": 358.0, "RPBE": 217.0, "LDA": 363.0}, {"member": "slip by 1/6[1 1 -2] on (1 1 1)", "r2SCAN": 76.1, "PBEsol": 91.4, "RPBE": 66.1, "LDA": 92.7}, {"member": "slip by 1/6[1 1 -2] on (1 1 1), beside an intrinsic fault, as in twinning", "r2SCAN": 90.4, "PBEsol": 106.0, "RPBE": 77.8, "LDA": 107.0}], "agreement": {"margin": 5.0, "all methods": {"on_each_member's_sign": {"agree": 5, "disagree": 0}, "on_each_pair's_order": {"agree": 10, "disagree": 0}}, "PBEsol against r2SCAN": {"on_each_member's_sign": {"agree": 5, "disagree": 0}, "on_each_pair's_order": {"agree": 10, "disagree": 0}, "mean_difference": 62.2, "mean_absolute_difference_as_percent_of_the_mean_size": 33.6, "mean_absolute_difference_in_changes_between_members_as_percent_of_their_mean_size": 47.4}, "RPBE against r2SCAN": {"on_each_member's_sign": {"agree": 5, "disagree": 0}, "on_each_pair's_order": {"agree": 10, "disagree": 0}, "mean_difference": -22.7, "mean_absolute_difference_as_percent_of_the_mean_size": 12.3, "mean_absolute_difference_in_changes_between_members_as_percent_of_their_mean_size": 11.2}, "LDA against r2SCAN": {"on_each_member's_sign": {"agree": 5, "disagree": 0}, "on_each_pair's_order": {"agree": 10, "disagree": 0}, "mean_difference": 67.6, "mean_absolute_difference_as_percent_of_the_mean_size": 36.5, "mean_absolute_difference_in_changes_between_members_as_percent_of_their_mean_size": 50.5}}}]}